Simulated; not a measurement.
{"series": "Diffusion of Re along the Σ5 (210)[001] symmetric tilt boundary of metals", "what_changes": "the host", "about": "These values are gathered from the members' own records, and the series may have further members that aren't given here. A pair of members is compared in the methods that have both. The methods disagree on it if two put it in opposite orders, each by more than any stated margin, and it's otherwise too close to tell if one is within that margin. Signs are counted likewise. A percentage is null where the mean size is within the margin. Agreement between methods doesn't show that they're right.", "quantities": [{"quantity": "activation energy in the easiest direction, in eV", "methods_and_checks": ["r²SCAN forms and saddles in the DFT code, from a learned potential's search, with the other methods as single points on those structures, scaled to their own lattices. They're at 0 K, with one defect in a small periodic cell. Each activation energy counts from the lowest state in its own cell, so a boundary that binds the mover can have a higher one than the crystal and still carry more. H, B, C, N and O were made to travel only as interstitials. This sort missed its lab check, of activation energies in metals. Differences between guests in one metal were off by 0.41 eV, or 148% of their measured size. Differences between metals' self-diffusion were off by 0.50 eV, or 54% of their measured size. Most guests' measurements are of the triple product, which includes segregation, and were compared with the route's top over the guest in the perfect crystal. The median of three of our higher-energy boundaries stood for a polycrystal. Each was taken in its easiest direction, though a real polycrystal needs the harder ones too."], "members": [{"member": "Cu (fcc)", "r²SCAN": 1.07, "PBEsol": 1.07, "RPBE": 0.84}, {"member": "Mo (bcc)", "note": "For Re in place of Mo, with one Mo vacancy, at the boundary: in this narrow cell it can travel through its periodic image, by a closed row of displaced atoms or by leaving a part of itself behind, which is no lone defect's route. Such forms, and the hops whose proposed paths do so, were set aside. ", "r²SCAN": 2.43, "PBEsol": 2.47, "RPBE": 2.27}, {"member": "Rh (fcc)", "r²SCAN": 2.25, "PBEsol": 2.38, "RPBE": 2.05}, {"member": "W (bcc)", "note": "For Re as an interstitial, or on a site beside an interstitial W atom, at the boundary: in its lowest form the two sides have sheared by 0.4 Å, which one defect couldn't do to a wide boundary, so its energy depends on the cell's coverage.", "r²SCAN": 2.92, "PBEsol": 2.93, "RPBE": 2.73}, {"member": "Ir (fcc)", "r²SCAN": 3.22, "PBEsol": 3.38, "RPBE": 3.0}], "agreement": {"margin": 0.05, "all methods": {"on_each_member's_sign": {"agree": 5, "disagree": 0}, "on_each_pair's_order": {"agree": 10, "disagree": 0}}, "PBEsol against r²SCAN": {"on_each_member's_sign": {"agree": 5, "disagree": 0}, "on_each_pair's_order": {"agree": 10, "disagree": 0}, "mean_difference": 0.068, "mean_absolute_difference_as_percent_of_the_mean_size": 2.9, "mean_absolute_difference_in_changes_between_members_as_percent_of_their_mean_size": 8.9}, "RPBE against r²SCAN": {"on_each_member's_sign": {"agree": 5, "disagree": 0}, "on_each_pair's_order": {"agree": 10, "disagree": 0}, "mean_difference": -0.2, "mean_absolute_difference_as_percent_of_the_mean_size": 8.4, "mean_absolute_difference_in_changes_between_members_as_percent_of_their_mean_size": 3.4}}}, {"quantity": "segregation energy of the lowest state, in eV (negative where it's bound)", "methods_and_checks": ["r²SCAN forms and saddles in the DFT code, from a learned potential's search, with the other methods as single points on those structures, scaled to their own lattices. They're at 0 K, with one defect in a small periodic cell. Each activation energy counts from the lowest state in its own cell, so a boundary that binds the mover can have a higher one than the crystal and still carry more. H, B, C, N and O were made to travel only as interstitials. This sort missed its lab check, of activation energies in metals. Differences between guests in one metal were off by 0.41 eV, or 148% of their measured size. Differences between metals' self-diffusion were off by 0.50 eV, or 54% of their measured size. Most guests' measurements are of the triple product, which includes segregation, and were compared with the route's top over the guest in the perfect crystal. The median of three of our higher-energy boundaries stood for a polycrystal. Each was taken in its easiest direction, though a real polycrystal needs the harder ones too."], "members": [{"member": "Cu (fcc)", "r²SCAN": -0.15, "PBEsol": -0.17, "RPBE": 0.0}, {"member": "Mo (bcc)", "note": "For Re in place of Mo, with one Mo vacancy, at the boundary: in this narrow cell it can travel through its periodic image, by a closed row of displaced atoms or by leaving a part of itself behind, which is no lone defect's route. Such forms, and the hops whose proposed paths do so, were set aside. ", "r²SCAN": -0.3, "PBEsol": -0.31, "RPBE": -0.3}, {"member": "Rh (fcc)", "note": "For Re in place of Rh, with one Rh vacancy, in the perfect crystal: the final single point at its highest point in any direction is magnetic, which lowers it by 0.09 eV in r²SCAN, and it wasn't relaxed in that state.", "r²SCAN": -0.1, "PBEsol": -0.07, "RPBE": -0.09}, {"member": "W (bcc)", "note": "For Re as an interstitial, or on a site beside an interstitial W atom, at the boundary: in its lowest form the two sides have sheared by 0.4 Å, which one defect couldn't do to a wide boundary, so its energy depends on the cell's coverage.", "r²SCAN": -0.57, "PBEsol": -0.58, "RPBE": -0.56}, {"member": "Ir (fcc)", "note": "For Re in place of Ir, with one Ir vacancy, in the perfect crystal: the final single point at its highest point in any direction is magnetic, which lowers it by 0.19 eV in r²SCAN and 0.07 eV in RPBE, and it wasn't relaxed in that state.", "r²SCAN": -0.07, "PBEsol": -0.07, "RPBE": -0.06}], "agreement": {"margin": 0.05, "all methods": {"on_each_member's_sign": {"agree": 4, "disagree": 0, "too_close_to_tell": 1}, "on_each_pair's_order": {"agree": 7, "disagree": 2, "too_close_to_tell": 1}}, "PBEsol against r²SCAN": {"on_each_member's_sign": {"agree": 5, "disagree": 0}, "on_each_pair's_order": {"agree": 8, "disagree": 0, "too_close_to_tell": 2}, "mean_difference": -0.002, "mean_absolute_difference_as_percent_of_the_mean_size": 5.9, "mean_absolute_difference_in_changes_between_members_as_percent_of_their_mean_size": 9.2}, "RPBE against r²SCAN": {"on_each_member's_sign": {"agree": 4, "disagree": 0, "too_close_to_tell": 1}, "on_each_pair's_order": {"agree": 7, "disagree": 1, "too_close_to_tell": 2}, "mean_difference": 0.036, "mean_absolute_difference_as_percent_of_the_mean_size": 15.1, "mean_absolute_difference_in_changes_between_members_as_percent_of_their_mean_size": 25.0}}}, {"quantity": "activation energy in the easiest direction less the perfect crystal's, in eV", "methods_and_checks": ["r²SCAN forms and saddles in the DFT code, from a learned potential's search, with the other methods as single points on those structures, scaled to their own lattices. They're at 0 K, with one defect in a small periodic cell. Each activation energy counts from the lowest state in its own cell, so a boundary that binds the mover can have a higher one than the crystal and still carry more. H, B, C, N and O were made to travel only as interstitials. This sort missed its lab check, of activation energies in metals. Differences between guests in one metal were off by 0.41 eV, or 148% of their measured size. Differences between metals' self-diffusion were off by 0.50 eV, or 54% of their measured size. Most guests' measurements are of the triple product, which includes segregation, and were compared with the route's top over the guest in the perfect crystal. The median of three of our higher-energy boundaries stood for a polycrystal. Each was taken in its easiest direction, though a real polycrystal needs the harder ones too."], "members": [{"member": "Cu (fcc)", "r²SCAN": -1.44, "PBEsol": -1.57, "RPBE": -1.49}, {"member": "Mo (bcc)", "note": "For Re in place of Mo, with one Mo vacancy, at the boundary: in this narrow cell it can travel through its periodic image, by a closed row of displaced atoms or by leaving a part of itself behind, which is no lone defect's route. Such forms, and the hops whose proposed paths do so, were set aside. ", "r²SCAN": -2.14, "PBEsol": -1.85, "RPBE": -1.77}, {"member": "Rh (fcc)", "note": "For Re in place of Rh, with one Rh vacancy, in the perfect crystal: the final single point at its highest point in any direction is magnetic, which lowers it by 0.09 eV in r²SCAN, and it wasn't relaxed in that state.", "r²SCAN": -2.18, "PBEsol": -2.44, "RPBE": -2.15}, {"member": "W (bcc)", "note": "For Re as an interstitial, or on a site beside an interstitial W atom, at the boundary: in its lowest form the two sides have sheared by 0.4 Å, which one defect couldn't do to a wide boundary, so its energy depends on the cell's coverage.", "r²SCAN": -2.39, "PBEsol": -2.01, "RPBE": -1.94}, {"member": "Ir (fcc)", "note": "For Re in place of Ir, with one Ir vacancy, in the perfect crystal: the final single point at its highest point in any direction is magnetic, which lowers it by 0.19 eV in r²SCAN and 0.07 eV in RPBE, and it wasn't relaxed in that state.", "r²SCAN": -1.77, "PBEsol": -2.07, "RPBE": -1.78}], "agreement": {"margin": 0.05, "all methods": {"on_each_member's_sign": {"agree": 5, "disagree": 0}, "on_each_pair's_order": {"agree": 6, "disagree": 3, "too_close_to_tell": 1}}, "PBEsol against r²SCAN": {"on_each_member's_sign": {"agree": 5, "disagree": 0}, "on_each_pair's_order": {"agree": 6, "disagree": 3, "too_close_to_tell": 1}, "mean_difference": -0.004, "mean_absolute_difference_as_percent_of_the_mean_size": 13.7, "mean_absolute_difference_in_changes_between_members_as_percent_of_their_mean_size": 82.7}, "RPBE against r²SCAN": {"on_each_member's_sign": {"agree": 5, "disagree": 0}, "on_each_pair's_order": {"agree": 7, "disagree": 1, "too_close_to_tell": 2}, "mean_difference": 0.158, "mean_absolute_difference_as_percent_of_the_mean_size": 9.2, "mean_absolute_difference_in_changes_between_members_as_percent_of_their_mean_size": 59.7}}}, {"quantity": "activation energy of that mover's dilute flux in the easiest direction less the perfect crystal's, in eV (with the segregation energy counted)", "methods_and_checks": ["r²SCAN forms and saddles in the DFT code, from a learned potential's search, with the other methods as single points on those structures, scaled to their own lattices. They're at 0 K, with one defect in a small periodic cell. Each activation energy counts from the lowest state in its own cell, so a boundary that binds the mover can have a higher one than the crystal and still carry more. H, B, C, N and O were made to travel only as interstitials. This sort missed its lab check, of activation energies in metals. Differences between guests in one metal were off by 0.41 eV, or 148% of their measured size. Differences between metals' self-diffusion were off by 0.50 eV, or 54% of their measured size. Most guests' measurements are of the triple product, which includes segregation, and were compared with the route's top over the guest in the perfect crystal. The median of three of our higher-energy boundaries stood for a polycrystal. Each was taken in its easiest direction, though a real polycrystal needs the harder ones too."], "members": [{"member": "Cu (fcc)", "r²SCAN": -1.59, "PBEsol": -1.73, "RPBE": -1.49}, {"member": "Mo (bcc)", "note": "For Re in place of Mo, with one Mo vacancy, at the boundary: in this narrow cell it can travel through its periodic image, by a closed row of displaced atoms or by leaving a part of itself behind, which is no lone defect's route. Such forms, and the hops whose proposed paths do so, were set aside. ", "r²SCAN": -2.44, "PBEsol": -2.15, "RPBE": -2.07}, {"member": "Rh (fcc)", "note": "For Re in place of Rh, with one Rh vacancy, in the perfect crystal: the final single point at its highest point in any direction is magnetic, which lowers it by 0.09 eV in r²SCAN, and it wasn't relaxed in that state.", "r²SCAN": -2.29, "PBEsol": -2.52, "RPBE": -2.24}, {"member": "W (bcc)", "note": "For Re as an interstitial, or on a site beside an interstitial W atom, at the boundary: in its lowest form the two sides have sheared by 0.4 Å, which one defect couldn't do to a wide boundary, so its energy depends on the cell's coverage.", "r²SCAN": -2.96, "PBEsol": -2.58, "RPBE": -2.5}, {"member": "Ir (fcc)", "note": "For Re in place of Ir, with one Ir vacancy, in the perfect crystal: the final single point at its highest point in any direction is magnetic, which lowers it by 0.19 eV in r²SCAN and 0.07 eV in RPBE, and it wasn't relaxed in that state.", "r²SCAN": -1.83, "PBEsol": -2.15, "RPBE": -1.84}], "agreement": {"margin": 0.05, "all methods": {"on_each_member's_sign": {"agree": 5, "disagree": 0}, "on_each_pair's_order": {"agree": 8, "disagree": 1, "too_close_to_tell": 1}}, "PBEsol against r²SCAN": {"on_each_member's_sign": {"agree": 5, "disagree": 0}, "on_each_pair's_order": {"agree": 8, "disagree": 1, "too_close_to_tell": 1}, "mean_difference": -0.004, "mean_absolute_difference_as_percent_of_the_mean_size": 12.2, "mean_absolute_difference_in_changes_between_members_as_percent_of_their_mean_size": 57.3}, "RPBE against r²SCAN": {"on_each_member's_sign": {"agree": 5, "disagree": 0}, "on_each_pair's_order": {"agree": 9, "disagree": 1}, "mean_difference": 0.194, "mean_absolute_difference_as_percent_of_the_mean_size": 8.9, "mean_absolute_difference_in_changes_between_members_as_percent_of_their_mean_size": 37.6}}}]}